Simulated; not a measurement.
{"property": "ideal compressive strength", "host": "RuSi", "host_structure": "B2", "load": "compression along [1 0 0]", "series": ["Ideal strengths of B2 RuSi", "The ideal strength of B2 crystals in compression along [1 0 0]"], "definition": "The crystal is shortened along [1 0 0], which is z, with its atoms and the other five stresses relaxed. The stress and strain along z count as positive in compression. The x axis is along [0 1 0]. The ideal strength is the first peak of the true stress against the engineering strain, along a path that keeps the cell's periodicity and the symmetry that the load leaves. It is an upper bound for a crystal with no defects, and real ones usually fail far below it.", "method": "r²SCAN, PBEsol and RPBE each relaxed the crystal and followed its own path, in VASP 6.6.1 (a patched build), in a cell of 2 atoms with 6,750 k-points and Methfessel–Paxton smearing of 0.2 eV. All values are from plane waves to 600 eV and the PAW datasets Ru_sv_GW and Si. Stresses were corrected for the basis's Pulay stress. An optimiser of ours relaxed whatever the load's symmetry leaves free, until what was left should change the stress by about 1% or 0.02 GPa, though a point, even the peak, can be some 6% high where the crystal is about to give way. The highest point was then nudged, within that symmetry, and relaxed again more tightly. A fall of under 2% or 0.12 GPa isn't counted as a peak. The peak is the highest calculated point, so its strain can be off by half a step, and its stress can be about 2% low. The runs had no spin, and at the highest stress a start from parallel moments found no lower state. r²SCAN's path was tested near its highest stress, and further back if it was unstable there. The test took the phonons by finite displacements (Phonopy), at the 16 wavevectors of a supercell of 32 atoms with 216 k-points, and long waves in every direction from the elastic constants under that stress. It misses instabilities at other wavevectors, and any that has healed by that strain. Wavevectors are in the conventional cell's reciprocal vectors. There is no spin–orbit coupling, zero-point motion or temperature.", "known_errors": "Values of this sort haven't been checked against measurements. In a sample of cases, a finer k-mesh with less smearing moved most peaks by under 1%, but several metals' by up to 7%. Where a curve pauses, the mesh can also decide whether that pause counts as the first peak, and so change the value severalfold. Single points in a second code, our DFT code, on the same structures gave most peak stresses within 2%, and all over 1 GPa within 6%. A metal's first slope is less certain than its peak. ", "peak_stress_GPa": {"r2SCAN": 103.6, "PBEsol": 96.8, "RPBE": 87.7}, "agreement": "The methods span 15.9 GPa, or 17% of their mean size.", "strain_at_the_peak_percent": {"r2SCAN": 16.0, "PBEsol": 16.0, "RPBE": 16.0}, "how_the_path_ends": {"r2SCAN, PBEsol and RPBE": "The stress passes through a smooth peak."}, "earlier_instability": "In r²SCAN the path becomes unstable at about 11.8% strain and 81.9 GPa, which is 79% of its highest stress, by a soft phonon at q = (0.5, 0, 0.5). Beyond that the crystal would leave this path. It may fail there, or turn into a less symmetric form that carries more, which wasn't followed.", "peak_stress_over_modulus_under_this_load_r2SCAN": 0.215, "unstrained_crystal": {"space_group": "Pm-3m (221)", "conventional_cell_to_which_the_indices_refer": {"r2SCAN": {"a_ang": 2.913}, "PBEsol": {"a_ang": 2.911}, "RPBE": {"a_ang": 2.948}}, "modulus_under_this_load_from_the_elastic_constants_r2SCAN_GPa": 481, "the_same_from_a_parabola_through_the_path's_first_three_points_r2SCAN_GPa": 478, "structure_r2SCAN": {"cell_ang": [[0.0, 0.0, 2.913], [2.913, 0.0, 0.0], [0.0, 2.913, 0.0]], "atoms_ang": ["Ru 0.000 0.000 0.000", "Si 1.457 1.457 1.457"]}}, "path_r2SCAN": {"columns": ["strain_percent", "stress_GPa", "energy_meV_per_atom", "volume_change_percent", "strain_along_x_percent", "strain_along_y_percent", "the_Ru–Ru_bond_that_stretches_most_ang"], "rows": ["0.0 | 0.0 | 0.0 | 0.0 | 0.0 | 0.0 | 2.913", "0.8 | 3.95 | 1.2 | -0.5 | 0.2 | 0.2 | 2.918", "2.0 | 10.3 | 7.8 | -1.2 | 0.4 | 0.4 | 2.926", "4.0 | 22.2 | 33.1 | -2.3 | 0.9 | 0.9 | 2.939", "6.0 | 35.8 | 78.6 | -3.4 | 1.4 | 1.4 | 2.953", "8.0 | 50.6 | 147.3 | -4.5 | 1.9 | 1.9 | 2.968", "10.0 | 66.1 | 241.1 | -5.4 | 2.5 | 2.5 | 2.987", "12.0 | 83.5 | 363.0 | -6.2 | 3.3 | 3.3 | 3.008", "14.0 | 99.7 | 515.8 | -6.7 | 4.1 | 4.1 | 3.034", "16.0 | 103.6 | 690.0 | -5.8 | 5.9 | 5.9 | 3.086", "17.0 | 102.0 | 779.9 | -4.8 | 7.1 | 7.1 | 3.119", "18.0 | 97.4 | 869.0 | -3.6 | 8.4 | 8.4 | 3.159"]}, "tests_of_stability_r2SCAN": {"columns": ["strain_percent", "lowest_phonon", "stiffness_of_the_softest_long_wave_GPa"], "rows": ["8.0 | 3.17 THz at q = (0.5, 0, 0) | 75.5", "12.0 | 0.76i THz at q = (0.5, 0, 0.5) | 57.0", "14.0 | 3.83i THz at q = (0.5, 0, 0.5) | -59.3"]}, "path_PBEsol_strain_percent_and_stress_GPa": "0.0 0.03; 0.8 3.86; 2.0 10.1; 4.0 21.6; 6.0 34.8; 8.0 49.2; 10.0 64.3; 12.0 80.8; 14.0 93.4; 16.0 96.8; 17.0 96.6; 17.5 95.7; 18.0 92.6", "path_RPBE_strain_percent_and_stress_GPa": "0.0 -0.01; 0.8 3.49; 2.0 9.1; 4.0 19.5; 6.0 31.5; 8.0 44.6; 10.0 58.5; 12.0 73.5; 14.0 85.3; 16.0 87.7; 17.0 87.1; 18.0 83.5", "at_the_highest_stress_r2SCAN": {"space_group": "P4/mmm (123)", "stresses_xx_yy_zz_yz_xz_xy_GPa_tension_positive": [-0.01, -0.01, -103.6, 0.0, 0.0, 0.0], "bonds_in_the_cell_with_their_lengths_unstrained_and_here_ang": ["2 Ru–Ru: 2.91 to 3.09", "2 Si–Si: 2.91 to 3.09", "8 Ru–Si: 2.52 to 2.50", "1 Ru–Ru: 2.91 to 2.45", "1 Si–Si: 2.91 to 2.45"], "structure": {"cell_ang": [[0.0, 0.0, 2.447], [3.086, 0.0, 0.0], [0.0, 3.086, 0.0]], "atoms_ang": ["Ru 0.000 0.000 0.000", "Si 1.543 1.543 1.224"]}}, "run_times": ["r²SCAN relaxation of the crystal, in VASP (2 atoms): 210 s on 16 vCPUs (AMD EPYC).", "r²SCAN relaxations along the path, in VASP (2 atoms): 618 s on 16 vCPUs (Intel Xeon).", "r²SCAN single point at the peak, and a trial of moments, in VASP (2 atoms): 75 s on 16 vCPUs (AMD EPYC).", "r²SCAN phonons and stiffness of the unstrained crystal, in VASP (32 atoms): 1,200 s on 32 vCPUs (AMD EPYC).", "r²SCAN phonons and stiffness of the strained crystal, in VASP, 3 runs (32 atoms): 1,834 to 2,827 s each on 32 vCPUs (AMD EPYC, Intel Xeon).", "PBEsol relaxation of the crystal, in VASP (2 atoms): 18 s on 16 vCPUs (AMD EPYC).", "PBEsol relaxations along the path, in VASP (2 atoms): 251 s on 16 vCPUs (Intel Xeon).", "RPBE relaxation of the crystal, in VASP (2 atoms): 32 s on 16 vCPUs (AMD EPYC).", "RPBE relaxations along the path, in VASP (2 atoms): 444 s on 16 vCPUs (AMD EPYC)."]}